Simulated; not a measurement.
{"formula": "Hf5PdSb3", "space_group": "P6_3/mcm", "property": "orbital make-up of the electronic states", "method": {"name": "r²SCAN, with Löwdin's projections of the states", "program": "our DFT code", "known_error": "In our tests on 61 crystals, our DFT code and VASP agreed within 0.05 eV on a centre and 1 point on a share nine times in ten, but another choice of orbitals often changes a share by 10 to 60% of itself, and typically moves a centre by 0.1 eV, or by 0.3 for an early metal's d and 0.7 for a metal's p."}, "notes": ["Our DFT code projects the states on free atoms' orbitals, made orthogonal by Löwdin's method, and our own script averages over energy, so counts and shares are approximate.", "A shell's centre is the mean energy of the middle 80% of its filled states, over all its element's atoms, and its marks are the means around their 10% and 90% points. Its count includes its share of the bonds, so a formally empty shell has one too.", "Energies are from the Fermi level, and states are counted down to −12 eV, or −17 for Hf 5d, Sb 5s and Sb 5p. A shell may have gaps between its marks, so its centre is a mean and needn't be a level. Weight in a distant band can pull a mark far out, and the centre too.", "Densities of states are of both spins, and are converged to about 5%, except beside narrow peaks and in dips. Those at the Fermi level are averaged over about 0.1 eV, so beside a steep edge they take in its tail.", "The rest of the states lies in shells that aren't named, such as most elements' outer s, or in no orbital, as between the atoms. Most metals' empty p shells aren't projected on, so their neighbours' counts and shares take in part of that weight.", "These states are calculated without spin–orbit coupling, which would split Hf 5d and Sb 5p."], "values": {"filled_shells": {"Hf 5d": {"electrons_per_atom": 3.3, "centre_eV": -2.36, "lower_mark_eV": -6.6, "upper_mark_eV": -0.3}, "Pd 4d": {"electrons_per_atom": 9.2, "centre_eV": -3.84, "lower_mark_eV": -5.0, "upper_mark_eV": -2.1}, "Sb 5s": {"electrons_per_atom": 1.4, "centre_eV": -10.6, "lower_mark_eV": -11.7, "upper_mark_eV": -7.1}, "Sb 5p": {"electrons_per_atom": 3.5, "centre_eV": -4.05, "lower_mark_eV": -6.2, "upper_mark_eV": -1.9}}, "states_at_the_fermi_level_per_eV_per_atom": 0.58, "mean_states_per_eV_per_atom_in_ranges_from_the_fermi_level": {"−1.5 to 0 eV": 0.66, "−0.3 to 0 eV": 0.71, "0 to 0.3 eV": 0.41, "0 to 1.5 eV": 0.5}, "shares_at_the_fermi_level_percent": {"Hf 5d": 82, "Sb 5p": 5, "Pd 4d": 2, "Sb 5s": 1, "the rest": 10}, "states_at_the_fermi_level_per_eV_per_atom_of_its_element": {"Hf 5d": 0.86, "Pd 4d": 0.11, "Sb 5s": 0.015, "Sb 5p": 0.087}}, "structure": {"cell": {"a": 8.621, "c": 5.737}, "sites": [["Hf", "4d", "1/3", "2/3", 0], ["Hf", "6g", 0.2724, 0, 0.25], ["Pd", "2b", 0, 0, 0], ["Sb", "6g", 0.6164, 0, 0.25]], "relaxed_in": "r²SCAN", "starting_structure": "a guess, made by putting other elements into another crystal's structure, and relaxing or resizing it with learned potentials"}, "ground_state": {"method": "r²SCAN", "program": "our DFT code", "energy_above_hull_meV_per_atom": 10, "magnetic_order": "none"}, "notes_on_the_results": {"notes": ["Within 1.5 eV of the Fermi level the density of states, per eV and atom and averaged over about 0.1 eV, is highest (0.90) at −1.25 eV. It stays above half of that from −1.43 to +0.08 eV. Within 1.5 eV of the Fermi level it is lowest (0.36) at the lower end of that range."]}, "run_times": {"this_property": ["Our DFT code, r²SCAN single point with density of states (18 atoms, 150 k-points, 972-point k-mesh for the density of states): 92 s on 16 vCPUs (Intel Xeon)."]}}